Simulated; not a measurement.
{"formula": "LuY7O12", "space_group": "I2_12_12_1", "property": "lattice thermal conductivity", "of": {"temperature_K": 600}, "method": {"name": "the phonons' Boltzmann equation with three-phonon, four-phonon and isotope scattering, and wave-like tunnelling between branches, on forces from r²SCAN", "program": "The DFT code, phono3py 4.13 and FourPhonon 1.3, with our own scripts for the force constants", "known_error": "In our test of r²SCAN near 300 K on 44 crystals that are bonded in three dimensions, it lay typically 13% above single crystals' measured values and 50% above polycrystals', and one in ten was off by a factor of 2."}, "notes": ["Lu and Y are ordered here on sites with like surroundings, over which a real sample may mix them at random. The conductivity is the ordered model's. Scattering by disorder is left out, so the disordered alloy's may be several times lower, above all where it mixes unlike masses.", "The conductivity is a mean over directions, for the perfect lattice as it is at 0 K, whether or not that survives to this temperature.", "The force constants were fitted to the forces in 70 randomly displaced supercells, with Born charges found by perturbation theory with r²SCAN.", "The strongest bonds set the cubic forces' share, which says little of a loosely held atom.", "The carriers' medians are weighted by the heat that each mode carries, and that of the free path needn't be the product of the other two. These medians follow whichever modes still carry the heat, so more scattering can raise them.", "Branches are counted from the lowest at each wavevector.", "The phonons' mesh has 250 wavevectors, and a listed mode's share of the heat is that of all its equivalent wavevectors together. The modes nearest Γ also stand for the longer waves that the mesh misses, so their shares, and those of the lowest frequencies, depend on the mesh.", "Tunnelling between branches is in the conductivity, and is left out of the shares of the heat and of the medians.", "An element's sites are numbered in the order in which the structure lists them.", "Wavevectors q are in the reciprocal axes of the conventional cell.", "The remaining notes are on the crystal's structure and ground state.", "The gap in r²SCAN is typically 20 to 30% too narrow, by our tests."], "structure": {"cell": {"a": 10.577, "b": 10.575, "c": 10.584}, "sites": [["Lu", "4a", 0.033, 0, 0.25], ["Y", "4a", 0.5325, 0, 0.25], ["Y", "4b", 0.25, 0.0313, 0], ["Y", "4b", 0.25, 0.5325, 0], ["Y", "4c", 0, 0.25, 0.4664], ["Y", "4c", 0, 0.25, 0.9685], ["Y", "8d", 0.2485, 0.2502, 0.2491], ["O", "8d", 0.1069, 0.1487, 0.1215], ["O", "8d", 0.1101, 0.3478, 0.6199], ["O", "8d", 0.1181, 0.3929, 0.3466], ["O", "8d", 0.1205, 0.1093, 0.8487], ["O", "8d", 0.1512, 0.1199, 0.3894], ["O", "8d", 0.1518, 0.3796, 0.8912]], "relaxed_in": "r²SCAN", "starting_structure": "a guess, made by putting other elements into another crystal's structure, and relaxing or resizing it with learned potentials"}, "values": {"conductivity_W_per_m_K": 5.1, "conductivity_by_axis_W_per_m_K": {"a": 5.1, "b": 5.1, "c": 5.0}, "isotopically_pure_conductivity_W_per_m_K": 5.1, "conductivity_in_100_nm_grains_W_per_m_K": 3.4, "conductivity_by_axis_within_one_100_nm_grain_W_per_m_K": {"a": 3.4, "b": 3.4, "c": 3.3}, "frequency_below_which_heat_is_carried_in_100_nm_grains_cm-1": {"50%": 67, "90%": 161}, "percent_of_heat_by_the_lowest_three_branches_in_100_nm_grains": 71, "lattice_thermal_diffusivity_mm2_per_s": 1.9, "isochoric_heat_capacity_MJ_per_m3_K": 2.64, "heat_carriers": {"median_free_path_nm": 59, "median_speed_km_per_s": 3.3, "median_lifetime_ps": 15, "percent_of_heat_capacity_that_carries_half_the_heat": 0.38}, "frequency_below_which_heat_is_carried_cm-1": {"50%": 53, "90%": 115}, "percent_of_heat_by_frequency_cm-1": {"0 to 40": 28, "40 to 60": 32, "60 to 80": 16, "80 to 100": 11, "100 to 120": 4, "120 to 140": 2, "140 to 160": 1, "160 to 180": 1, "over 180": 5}, "percent_of_heat_by_branch": {"1": 29, "2": 25, "3": 28, "4": 2, "5": 2, "6": 1, "7 to 120": 13}, "modes_that_carry_the_most_heat": [{"branch": 3, "at": "q = (1/5, 0, 0)", "equivalent_wavevectors": 2, "frequency_cm-1": 40, "speed_km_per_s": 6.3, "lifetime_ps": 37, "percent_of_heat": 3.5}, {"branch": 3, "at": "q = (0, 0, 1/5)", "equivalent_wavevectors": 2, "frequency_cm-1": 40, "speed_km_per_s": 6.3, "lifetime_ps": 36, "percent_of_heat": 3.4}, {"branch": 3, "at": "q = (0, 1/5, 0)", "equivalent_wavevectors": 2, "frequency_cm-1": 40, "speed_km_per_s": 6.3, "lifetime_ps": 35, "percent_of_heat": 3.4}, {"branch": 3, "at": "q = (1/5, 1/5, 1/5)", "equivalent_wavevectors": 8, "frequency_cm-1": 72, "speed_km_per_s": 6.2, "lifetime_ps": 9.7, "percent_of_heat": 2.8}, {"branch": 3, "at": "q = (1/5, 0, 1/5)", "equivalent_wavevectors": 4, "frequency_cm-1": 58, "speed_km_per_s": 6.2, "lifetime_ps": 15, "percent_of_heat": 2.4}, {"branch": 3, "at": "q = (1/5, 1/5, 0)", "equivalent_wavevectors": 4, "frequency_cm-1": 58, "speed_km_per_s": 6.2, "lifetime_ps": 15, "percent_of_heat": 2.4}, {"branch": 3, "at": "q = (0, 1/5, 1/5)", "equivalent_wavevectors": 4, "frequency_cm-1": 58, "speed_km_per_s": 6.2, "lifetime_ps": 15, "percent_of_heat": 2.4}, {"branch": 2, "at": "q = (1/5, 1/5, 1/5)", "equivalent_wavevectors": 8, "frequency_cm-1": 36, "speed_km_per_s": 3.2, "lifetime_ps": 30, "percent_of_heat": 2.2}], "heat_capacity_weighted_anharmonic_linewidth_percent_of_frequency": 3.0, "cubic_forces_at_classical_thermal_displacements_percent_of_harmonic": 20, "four_phonon_percent_of_heat_carrying_phonons_scattering": 4, "tunnelling_percent_of_conductivity": 17}, "ground_state": {"method": "r²SCAN", "program": "dft", "energy_above_hull_meV_per_atom": 1, "magnetic_order": "none"}, "notes_on_the_results": {"notes": ["The conductivity would be 4% higher without four-phonon scattering, and unchanged in the relaxation-time approximation.", "Our own correction for the longest sound waves, which phono3py's mesh samples poorly, gives 14% of the conductivity.", "The grains' walls are taken to scatter every phonon. The conductivity in grains includes 0.86 W/(m K) of tunnelling, which was calculated again with the walls' scattering added to the modes' widths. The values by axis within one grain include tunnelling.", "Tunnelling isn't calculated again for the mean values without four-phonon scattering and with one isotope of each element, but is held at 0.86 W/(m K).", "By the fitted force constants, the lowest optical mode at Γ is 104 cm⁻¹, with 66% of its kinetic energy on Lu and 28% on Y (21% on Y6); and the lowest mode of the waves that double the cell, at q = (1/2, 0, 1/2), is 64 cm⁻¹, with 49% of its kinetic energy on Y (17% on Y6), 37% on Lu and 14% on O. A mode can be low because its atoms are heavy, so these shares needn't show which atom is held most loosely.", "A separate calculation of its harmonic spectrum, by frozen waves, found no imaginary mode at its own wavevectors."]}, "run_times": {"this_property": ["Drawing of randomly displaced supercells: 5 s on 4 vCPUs (AMD EPYC).", "r²SCAN single point, 74 runs: from 16 s (120 atoms, 2 k-points) to 81 s (200 atoms, 4 k-points) on 16 vCPUs, summing to 43 min.", "r²SCAN DFPT permittivity and Born charges with their ground state (40 atoms, 3×3×3 k-mesh, further k-points of its own for the field's response): 60 s on 16 vCPUs (AMD EPYC).", "phono3py and FourPhonon, phonon Boltzmann transport with three-phonon scattering and randomly sampled four-phonon processes, after a fit of force constants to given forces (40 atoms, 250 three-phonon q-points): 24 min on 16 vCPUs (AMD EPYC).", "Together these used 18 vCPU-hours."]}}